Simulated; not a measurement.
{"formula": "Sr4Sb2O9", "space_group": "P2_1/c", "property": "effective masses", "method": {"name": "r²SCAN without spin–orbit coupling or phonons, as the bare bands' conductivity masses, averaged over each edge's carriers at 300 K", "program": "The DFT code and BoltzTraP2 26.3.1", "known_error": "We have no test on bands as narrow as its holes', whose masses depend strongly on the functional, and whose real carriers often hop as small polarons, while in our tests the electrons' masses of 12 semiconductors were 8% off HSE06's."}, "notes": ["A carrier's mass is the harmonic mean over directions.", "The distance to the next band is the least at one k-point, among the states within 0.1 eV of the edge.", "A density-of-states mass gives the effective density of states at 300 K, and can lie under the conductivity mass where a band isn't parabolic.", "Values are capped at 50 mₑ. A heavier mass is only rough, and the interpolation's noise can make it far too light.", "Coordinates of k are in the reciprocal axes of the conventional cell.", "The remaining notes are on the crystal's structure and ground state.", "The gap in r²SCAN is typically 20 to 30% too narrow, by our tests."], "values": {"electron_mass_mₑ": 0.7, "electron_masses_by_direction_mₑ": {"along b": 0.47, "at 7° from a": 0.82, "at 7° from the normal to the ab plane": 1.1}, "electron_density_of_states_mass_mₑ": 0.69, "effective_density_of_conduction_states_at_300_K_per_cm3": 1.4e+19, "conduction_bottom_at": "Γ", "distance_to_the_next_conduction_band_eV": 0.03, "hole_mass_mₑ": 36, "hole_masses_by_direction_mₑ": {"along b": 15, "at 2° from the normal to the ab plane": "over 50", "at 2° from a": "over 50"}, "hole_density_of_states_mass_mₑ": 17, "effective_density_of_valence_states_at_300_K_per_cm3": 1.8e+21, "valence_top_at": "zone-boundary point k = (0, 0.5, 0)", "distance_to_the_next_valence_band_eV": 0.0}, "structure": {"cell": {"a": 8.27, "b": 5.916, "c": 19.408, "beta": 114.97}, "sites": [["Sr", "4e", 0.0737, 0.0323, 0.832], ["Sr", "4e", 0.247, 0.5454, 0.9901], ["Sr", "4e", 0.3409, 0.0031, 0.3334], ["Sr", "4e", 0.4229, 0.0445, 0.1674], ["Sb", "2a", 0, 0, 0], ["Sb", "2b", 0.5, 0, 0], ["Sb", "4e", 0.169, 0.5084, 0.1606], ["O", "4e", 0.0216, 0.7244, 0.0657], ["O", "4e", 0.0416, 0.0213, 0.3195], ["O", "4e", 0.042, 0.2057, 0.0897], ["O", "4e", 0.2643, 0.5191, 0.5253], ["O", "4e", 0.272, 0.722, 0.7206], ["O", "4e", 0.2914, 0.1932, 0.7467], ["O", "4e", 0.3478, 0.0352, 0.624], ["O", "4e", 0.366, 0.6572, 0.4042], ["O", "4e", 0.4217, 0.2167, 0.4474]], "relaxed_in": "r²SCAN", "starting_structure": "a guess, made by putting other elements into another crystal's structure, and relaxing or resizing it with learned potentials"}, "ground_state": {"method": "r²SCAN", "program": "dft", "energy_above_hull_meV_per_atom": 11, "magnetic_order": "none"}, "notes_on_the_results": {"notes": ["Holes, whose edge lies at the zone-boundary point k = (0, 0.5, 0): 14.9 mₑ along b, 100 at 2° from the normal to the ab plane and 170 at 2° from a, with a harmonic mean of 36.1. Their density-of-states mass, with all bands and valleys, is 17.1 mₑ. Two bands meet at the edge, to within 5 meV."]}, "run_times": {"this_property": ["r²SCAN single point with band energies, 7 runs (60 atoms, 12 k-points): from 9 s (bands at 1 k-point) to 5.7 min (bands at 320 k-points) on 16 vCPUs, summing to 13 min.", "BoltzTraP2, band interpolation and Boltzmann transport (60 atoms, 16 bands, 365 irreducible k-points): 10 s on 4 vCPUs (AMD EPYC).", "Together these used 3.6 vCPU-hours."]}}